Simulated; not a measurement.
{"series": "Adsorption of trimethylsilyl compounds, Me3SiX, on Si(100)-(2×1), with one NH₂ and one H on each dimer, and every NH₂ on the same side of the row", "what_changes": "the group X", "about": "These values are gathered from the members' own records, and the series may have further members that aren't given here. A pair of members is compared in the methods that have both. The methods disagree on it if two put it in opposite orders, each by more than any stated margin, and it's otherwise too close to tell if one is within that margin. Signs are counted likewise. A percentage is null where the mean size is within the margin. Agreement between methods doesn't show that they're right.", "quantities": [{"quantity": "adsorption energy, in eV", "methods_and_checks": ["Plane-wave PAW DFT, with one adsorbate in a periodic slab's cell. A learned potential proposed the poses, r²SCAN+rVV10 relaxed the best, and the other functionals took its lowest structure, which they relaxed again on metals and left as it was elsewhere, so another form may be lower in them. Each value is for the lowest structure found in which the adsorbate stays whole, counted from the clean slab and the free adsorbate, and is negative for binding. A member that reacted in every start, or in effect in its lowest structure, is missing. Reactions weren't searched for and no barrier was calculated, so a member with no remark on a lower product may be only metastable too. Members can also differ in their cell, as each one's coverage shows, and unlike surfaces in their slab's thickness and in how fully they're ended."], "members": [{"member": "SiHMe3", "note": "0.8 per nm²; no bond to the surface; its class is unchecked against measurements", "r²SCAN+rVV10": -0.38, "rev-vdW-DF2": -0.37, "RPBE-D3": -0.4, "HSE06-D3": -0.47, "ωB97M-V": -0.45}, {"member": "SiMe4", "note": "0.8 per nm²; no bond to the surface; its class is unchecked against measurements", "r²SCAN+rVV10": -0.37, "rev-vdW-DF2": -0.35, "RPBE-D3": -0.4, "HSE06-D3": -0.44, "ωB97M-V": -0.42}, {"member": "SiMe3Cl", "note": "0.8 per nm²; hydrogen-bonded; its class is unchecked against measurements", "r²SCAN+rVV10": -0.42, "rev-vdW-DF2": -0.42, "RPBE-D3": -0.44, "HSE06-D3": -0.51, "ωB97M-V": -0.48}, {"member": "SiMe3(NMe2)", "note": "0.8 per nm²; no bond to the surface; its class is unchecked against measurements", "r²SCAN+rVV10": -0.55, "rev-vdW-DF2": -0.5, "RPBE-D3": -0.52, "HSE06-D3": -0.61, "ωB97M-V": -0.61}, {"member": "SiMe3(NHSiMe3)", "note": "0.8 per nm²; hydrogen-bonded; its class is unchecked against measurements", "r²SCAN+rVV10": -0.64, "rev-vdW-DF2": -0.63, "RPBE-D3": -0.67, "HSE06-D3": -0.77, "ωB97M-V": -0.7}], "agreement": {"margin": 0.05, "all methods": {"on_each_member's_sign": {"agree": 5, "disagree": 0}, "on_each_pair's_order": {"agree": 7, "disagree": 0, "too_close_to_tell": 3}}, "rev-vdW-DF2 against r²SCAN+rVV10": {"on_each_member's_sign": {"agree": 5, "disagree": 0}, "on_each_pair's_order": {"agree": 7, "disagree": 0, "too_close_to_tell": 3}, "mean_difference": 0.018, "mean_absolute_difference_as_percent_of_the_mean_size": 3.8, "mean_absolute_difference_in_changes_between_members_as_percent_of_their_mean_size": 15.5}, "RPBE-D3 against r²SCAN+rVV10": {"on_each_member's_sign": {"agree": 5, "disagree": 0}, "on_each_pair's_order": {"agree": 7, "disagree": 0, "too_close_to_tell": 3}, "mean_difference": -0.014, "mean_absolute_difference_as_percent_of_the_mean_size": 5.5, "mean_absolute_difference_in_changes_between_members_as_percent_of_their_mean_size": 18.3}, "HSE06-D3 against r²SCAN+rVV10": {"on_each_member's_sign": {"agree": 5, "disagree": 0}, "on_each_pair's_order": {"agree": 7, "disagree": 0, "too_close_to_tell": 3}, "mean_difference": -0.088, "mean_absolute_difference_as_percent_of_the_mean_size": 18.6, "mean_absolute_difference_in_changes_between_members_as_percent_of_their_mean_size": 22.5}, "ωB97M-V against r²SCAN+rVV10": {"on_each_member's_sign": {"agree": 5, "disagree": 0}, "on_each_pair's_order": {"agree": 7, "disagree": 0, "too_close_to_tell": 3}, "mean_difference": -0.06, "mean_absolute_difference_as_percent_of_the_mean_size": 12.7, "mean_absolute_difference_in_changes_between_members_as_percent_of_their_mean_size": 5.6}}}]}